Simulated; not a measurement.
{"property": "segregation of a dopant, solute or vacancy to a planar fault", "host": "GaAs", "host_structure": "zinc-blende", "fault": "extrinsic stacking fault on (1 1 1)", "guest": "Ge on a site of Ga, at a charge of +1", "series": ["Guests on sites of Ga at the extrinsic stacking fault on (1 1 1) in zinc-blende GaAs"], "definition": "A segregation energy is that of the cell with the guest at a site, less that with it at the reference, 11.1 Å from the fault's middle. A negative one means that the fault binds the guest. The cell has a uniform background of opposite charge, and no free carriers. The record is for this charge alone, which needn't be the stable one. The fault is polar: in r²SCAN an electron's potential energy steps by +0.003 eV across it, as the height rises towards the cation face. So a positive guest lies 0.003 eV higher anywhere below the fault, until free carriers screen the step. Its energies are shifted to count from the crystal on the other side, with the repeated cell's own field taken out. Every method takes r²SCAN's step, so they agree more than they otherwise would. ", "method": "r²SCAN in VASP 6.6.1, with plane waves and PAW, in a fixed periodic cell of 168 sites, in which the faults lie 23 Å apart and the guest 13.9 Å from its images. The learned potential PET-MAD, which knows no charge, relaxed 24 starts, with the guest or its neighbours pushed off each site. r²SCAN relaxed every atom, from each ideal site, shaken and without symmetry. It took the PAW files As, Ga and Ge_d, and our own optimiser moved the atoms. Any Bader charges are critic2's, on VASP's grid, and any moments are within the PAW spheres. The plane waves had a cutoff of 390 eV, with Gaussian smearing of 0.01 eV, and energies are taken to zero width. The k-mesh was 2×2×1, shifted off Γ. Each final structure was run with and without spin, unless it had closed shells and a gap of over 0.4 eV, and the lower state kept. HSE06 and PBEsol repeated the main sites as single points on r²SCAN's structures, at 390 and 390 eV. The structures were scaled by 1.002 for PBEsol, which brings the pure host to that functional's own volume. HSE06 began from r²SCAN's spin, at the one k-point (¼, ¼, ¼) and with a coarser grid for the orbitals, and its energies add r²SCAN's change from those to its own mesh and grid. There is no spin–orbit coupling, and no vibration or temperature. Neighbours are listed out to 3.00 Å, or to 1.22 times the nearest one's distance if that is more. The clean fault's and the perfect crystal's values are from smaller cells, with their own meshes and cutoffs. VASP's warning BRMIX is harmless where it comes from starting a charged cell with neutral atoms' densities.", "known_errors": "No segregation energy has been checked against a measurement. Wider or longer cells moved ten guests' energies by 0.003 eV (3%) on average, and at most by 0.019. A search with about three times the starts, and harder shakes, changed one of 32 cases drawn at random by over 0.01 eV: an interstitial H, by 0.08. None of those guests had a lone pair. Any checks and tests that are quoted were made in another program, our DFT code, on like cells. On 33 cases in semiconductors, the two programs' segregation energies differed on average by 0.005 eV (2%) in r²SCAN and 0.004 (2%) in HSE06, and at most by 0.04 of 1.5 eV.", "segregation_energy_on_the_site_nearest_the_fault's_middle_eV": {"r2SCAN": -0.004, "HSE06": -0.004, "PBEsol": -0.003}, "agreement": "Every method is within 0.01 of zero.", "lowest_site_near_the_fault": {"height_ang": 2.05, "segregation_energy_eV": {"r2SCAN": -0.006, "HSE06": -0.005, "PBEsol": -0.008}}, "sites": [{"height_ang": -1.23, "segregation_energy_eV": {"r2SCAN": -0.004, "HSE06": -0.004, "PBEsol": -0.003}, "r2SCAN": {"without_the_guest": {"stacking": "cubic", "neighbours_ang": "4 As at 2.456"}, "neighbours_ang": "3 As at 2.457, 1 As at 2.460", "move_off_the_site_ang": 0.01, "bader_charge_e": 0.5, "gap_on_a_mesh_that_misses_the_band_edges_eV": 1.46}}, {"height_ang": 2.05, "segregation_energy_eV": {"r2SCAN": -0.006, "HSE06": -0.005, "PBEsol": -0.008}, "r2SCAN": {"without_the_guest": {"stacking": "hexagonal", "neighbours_ang": "3 As at 2.458, 1 As at 2.470"}, "neighbours_ang": "3 As at 2.462, 1 As at 2.475", "move_off_the_site_ang": 0.0, "bader_charge_e": 0.5, "gap_on_a_mesh_that_misses_the_band_edges_eV": 1.47}}, {"height_ang": -4.52, "segregation_energy_eV": {"r2SCAN": -0.003}, "r2SCAN": {"without_the_guest": {"stacking": "hexagonal", "neighbours_ang": "3 As at 2.458, 1 As at 2.469"}, "neighbours_ang": "3 As at 2.462, 1 As at 2.475", "move_off_the_site_ang": 0.0, "bader_charge_e": 0.5, "gap_on_a_mesh_that_misses_the_band_edges_eV": 1.44}}, {"height_ang": 5.34, "segregation_energy_eV": {"r2SCAN": -0.006, "HSE06": -0.007, "PBEsol": -0.006}, "r2SCAN": {"without_the_guest": {"stacking": "cubic", "neighbours_ang": "4 As at 2.457"}, "neighbours_ang": "4 As at 2.458", "move_off_the_site_ang": 0.0, "bader_charge_e": 0.5, "gap_on_a_mesh_that_misses_the_band_edges_eV": 1.41}}, {"height_ang": 8.61, "segregation_energy_eV": {"r2SCAN": -0.001}, "r2SCAN": {"without_the_guest": {"stacking": "cubic", "neighbours_ang": "4 As at 2.456"}, "neighbours_ang": "4 As at 2.461", "move_off_the_site_ang": 0.0, "bader_charge_e": 0.5, "gap_on_a_mesh_that_misses_the_band_edges_eV": 1.43}}, {"height_ang": -11.07, "role": "the reference", "stands_at_eV": 0.003, "r2SCAN": {"without_the_guest": {"stacking": "cubic", "neighbours_ang": "4 As at 2.456"}, "neighbours_ang": "4 As at 2.461", "move_off_the_site_ang": 0.0, "bader_charge_e": 0.5, "gap_on_a_mesh_that_misses_the_band_edges_eV": 1.43}}], "clean_fault_r2SCAN": {"energy_mJ_per_m2": 49.5, "expansion_along_the_normal_ang": 0.04, "volume_for_each_site_ang3": 22.85}, "perfect_crystal_r2SCAN": {"space_group": "F-43m (216)", "unstrained_cell_to_which_the_indices_refer": {"a_ang": 5.672, "b_ang": 5.672, "c_ang": 5.672, "alpha": 90.0, "beta": 90.0, "gamma": 90.0}, "bulk_modulus_at_fixed_shape_and_sites_GPa": 74, "unstrained_gap_on_its_own_denser_mesh_eV": 0.98}, "structures_r2SCAN": {"about": "The atoms are those nearest the guest, in Å from it, with z along the fault's normal.", "cell_ang": [[12.032, -6.947, 0.0], [0.0, 13.893, 0.0], [0.0, 0.0, 22.962]], "at_a_height_of_-1.23_ang": ["Ge 0.000 0.000 0.000", "As 0.001 0.002 2.455", "As -2.006 -1.157 -0.826", "As 2.007 -1.157 -0.825", "As 0.001 2.317 -0.825", "Ga -1.989 -3.499 0.015", "Ga 1.990 -3.499 0.015", "Ga 2.037 3.473 0.015", "Ga 4.026 0.029 0.015", "Ga -4.025 0.029 0.015", "Ga -2.036 3.474 0.015", "Ga 0.000 -2.348 3.272", "Ga -2.034 1.176 3.272", "Ga 2.036 1.176 3.271", "Ga -1.994 -1.151 -3.328", "Ga 0.003 2.307 -3.328", "Ga 1.999 -1.151 -3.328", "As 0.003 0.002 -4.144"], "at_the_reference": ["Ge 0.000 0.000 0.000", "As -0.001 0.000 2.460", "As 2.008 1.160 -0.823", "As -0.001 -2.319 -0.823", "As -2.009 1.159 -0.823", "Ga 4.025 -0.026 0.019", "Ga 1.989 3.500 0.019", "Ga -2.036 -3.473 0.019", "Ga 2.035 -3.473 0.019", "Ga -4.026 -0.026 0.018", "Ga -1.991 3.500 0.018", "Ga -2.034 -1.174 3.274", "Ga 2.034 -1.174 3.274", "Ga 0.000 2.349 3.273", "Ga 1.991 1.150 -3.310", "Ga 0.000 -2.299 -3.310", "Ga -1.992 1.150 -3.310"]}, "run_times": ["r²SCAN relaxation of the perfect crystal, in VASP (2 atoms): 119 s on 16 vCPUs (AMD EPYC).", "r²SCAN relaxation of a fault, with single points of it and of the perfect crystal, in VASP, 2 runs (14 to 32 atoms): 444 to 1,032 s each on 32 vCPUs (AMD EPYC).", "a search of a guest's sites and forms on the learned potential PET-MAD (168 atoms): 133 s on 16 vCPUs (AMD EPYC).", "r²SCAN runs of the wide cell without a guest, in VASP, 2 runs (168 atoms): 441 to 2,397 s each on 32 vCPUs (AMD EPYC).", "r²SCAN relaxation and single point of a guest at one site, in VASP, 6 runs (168 atoms): 1,451 to 2,197 s each on 32 vCPUs (AMD EPYC).", "HSE06 single points on r²SCAN's structures, in VASP, 4 runs (168 atoms): 2,014 to 2,461 s each on 32 vCPUs (AMD EPYC).", "PBEsol search for the perfect crystal's volume, in VASP (2 atoms): 22 s on 16 vCPUs (Intel Xeon).", "PBEsol single points on r²SCAN's structures, in VASP, 4 runs (168 atoms): 155 to 281 s each on 32 vCPUs (AMD EPYC)."]}